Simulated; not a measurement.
{"series": "Adsorption of the hydrides of C, N, O and F on chlorinated monoclinic HfO₂(-111), with 2.3 terminal Cl and 6.9 bridging Cl per nm²", "what_changes": "the element", "about": "These values are gathered from the members' own records, and the series may have further members that aren't given here. A pair of members is compared in the methods that have both. The methods disagree on it if two put it in opposite orders, each by more than any stated margin, and it's otherwise too close to tell if one is within that margin. Signs are counted likewise. A percentage is null where the mean size is within the margin. Agreement between methods doesn't show that they're right.", "quantities": [{"quantity": "adsorption energy, in eV", "methods_and_checks": ["Plane-wave PAW DFT, with one adsorbate in a periodic slab's cell. A learned potential proposed the poses, r²SCAN+rVV10 relaxed the best, and the other functionals took its lowest structure, which they relaxed again on metals and left as it was elsewhere, so another form may be lower in them. Each value is for the lowest structure found in which the adsorbate stays whole, counted from the clean slab and the free adsorbate, and is negative for binding. A member that reacted in every start, or in effect in its lowest structure, is missing. Reactions weren't searched for and no barrier was calculated, so a member with no remark on a lower product may be only metastable too. Members can also differ in their cell, as each one's coverage shows, and unlike surfaces in their slab's thickness and in how fully they're ended."], "members": [{"member": "CH4", "note": "0.8 per nm²; no bond to the surface; its class is unchecked against measurements", "r²SCAN+rVV10": -0.15, "rev-vdW-DF2": -0.14, "RPBE-D3": -0.17, "HSE06-D3": -0.19, "ωB97M-V": -0.18}, {"member": "NH3", "note": "0.8 per nm²; N bonded to the surface's Hf at 2.47 Å; its class is unchecked against measurements", "r²SCAN+rVV10": -0.67, "rev-vdW-DF2": -0.58, "RPBE-D3": -0.5, "HSE06-D3": -0.67, "ωB97M-V": -0.68}, {"member": "H2O", "note": "0.8 per nm²; O bonded to the surface's Hf at 2.54 Å, hydrogen-bonded; its class is unchecked against measurements", "r²SCAN+rVV10": -0.39, "rev-vdW-DF2": -0.3, "RPBE-D3": -0.15, "HSE06-D3": -0.33, "ωB97M-V": -0.38}, {"member": "HF", "note": "0.8 per nm²; hydrogen-bonded; the search also met a lower product of a reaction, at -0.87 eV in r²SCAN+rVV10; its class is unchecked against measurements", "r²SCAN+rVV10": -0.38, "rev-vdW-DF2": -0.32, "RPBE-D3": -0.27, "HSE06-D3": -0.33, "ωB97M-V": -0.34}], "agreement": {"margin": 0.05, "all methods": {"on_each_member's_sign": {"agree": 4, "disagree": 0}, "on_each_pair's_order": {"agree": 4, "disagree": 0, "too_close_to_tell": 2}}, "rev-vdW-DF2 against r²SCAN+rVV10": {"on_each_member's_sign": {"agree": 4, "disagree": 0}, "on_each_pair's_order": {"agree": 5, "disagree": 0, "too_close_to_tell": 1}, "mean_difference": 0.0625, "mean_absolute_difference_as_percent_of_the_mean_size": 15.7, "mean_absolute_difference_in_changes_between_members_as_percent_of_their_mean_size": 17.2}, "RPBE-D3 against r²SCAN+rVV10": {"on_each_member's_sign": {"agree": 4, "disagree": 0}, "on_each_pair's_order": {"agree": 4, "disagree": 0, "too_close_to_tell": 2}, "mean_difference": 0.125, "mean_absolute_difference_as_percent_of_the_mean_size": 34.0, "mean_absolute_difference_in_changes_between_members_as_percent_of_their_mean_size": 53.5}, "HSE06-D3 against r²SCAN+rVV10": {"on_each_member's_sign": {"agree": 4, "disagree": 0}, "on_each_pair's_order": {"agree": 5, "disagree": 0, "too_close_to_tell": 1}, "mean_difference": 0.0175, "mean_absolute_difference_as_percent_of_the_mean_size": 9.4, "mean_absolute_difference_in_changes_between_members_as_percent_of_their_mean_size": 22.3}, "ωB97M-V against r²SCAN+rVV10": {"on_each_member's_sign": {"agree": 4, "disagree": 0}, "on_each_pair's_order": {"agree": 5, "disagree": 0, "too_close_to_tell": 1}, "mean_difference": 0.0025, "mean_absolute_difference_as_percent_of_the_mean_size": 5.7, "mean_absolute_difference_in_changes_between_members_as_percent_of_their_mean_size": 14.6}}}]}